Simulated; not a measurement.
{"series": "Adsorption of AlMe3 on wurtzite ZnO(10-10)", "what_changes": "how the surface is ended", "about": "These values are gathered from the members' own records, and the series may have further members that aren't given here. A pair of members is compared in the methods that have both. The methods disagree on it if two put it in opposite orders, each by more than any stated margin, and it's otherwise too close to tell if one is within that margin. Signs are counted likewise. A percentage is null where the mean size is within the margin. Agreement between methods doesn't show that they're right.", "quantities": [{"quantity": "adsorption energy, in eV", "methods_and_checks": ["Plane-wave PAW DFT, with one adsorbate in a periodic slab's cell. A learned potential proposed the poses, r²SCAN+rVV10 relaxed the best, and the other functionals took its lowest structure, which they relaxed again on metals and left as it was elsewhere, so another form may be lower in them. Each value is for the lowest structure found in which the adsorbate stays whole, counted from the clean slab and the free adsorbate, and is negative for binding. A member that reacted in every start, or in effect in its lowest structure, is missing. Reactions weren't searched for and no barrier was calculated, so a member with no remark on a lower product may be only metastable too. Members can also differ in their cell, as each one's coverage shows, and unlike surfaces in their slab's thickness and in how fully they're ended."], "members": [{"member": "bare wurtzite ZnO(10-10)", "note": "0.7 per nm²; Al bonded to the surface's O at 1.81 Å; counted from the monomer, though its vapour can be largely dimers; the search also met a lower product of a reaction, at -2.85 eV in r²SCAN+rVV10; its class is unchecked against measurements", "r²SCAN+rVV10": -2.49, "rev-vdW-DF2": -2.15, "RPBE-D3": -2.31, "HSE06-D3": -2.57, "ωB97M-V": -2.5}, {"member": "fluorinated wurtzite ZnO(10-10), with 11.9 F per nm²", "note": "0.7 per nm²; Al bonded to the surface's F at 1.78 Å, with 1 Zn–O bond of the slab opened; counted from a metastable form of the clean slab; counted from the monomer, though its vapour can be largely dimers; its class is unchecked against measurements", "r²SCAN+rVV10": -1.64, "rev-vdW-DF2": -1.49, "RPBE-D3": -1.45, "HSE06-D3": -1.6, "ωB97M-V": -1.55}, {"member": "hydroxylated wurtzite ZnO(10-10), with 3.0 terminal OH, 3.0 bridging OH and 3.0 H₂O per nm²", "note": "0.7 per nm²; Al bonded to the surface's O at 1.87 Å, with 1 O–H bond of the slab opened; counted from the monomer, though its vapour can be largely dimers; its class is unchecked against measurements", "r²SCAN+rVV10": -1.63, "rev-vdW-DF2": -1.35, "RPBE-D3": -1.47, "HSE06-D3": -1.62, "ωB97M-V": -1.59}], "agreement": {"margin": 0.05, "all methods": {"on_each_member's_sign": {"agree": 3, "disagree": 0}, "on_each_pair's_order": {"agree": 2, "disagree": 0, "too_close_to_tell": 1}}, "rev-vdW-DF2 against r²SCAN+rVV10": {"on_each_member's_sign": {"agree": 3, "disagree": 0}, "on_each_pair's_order": {"agree": 2, "disagree": 0, "too_close_to_tell": 1}, "mean_difference": 0.257, "mean_absolute_difference_as_percent_of_the_mean_size": 13.4, "mean_absolute_difference_in_changes_between_members_as_percent_of_their_mean_size": 22.1}, "RPBE-D3 against r²SCAN+rVV10": {"on_each_member's_sign": {"agree": 3, "disagree": 0}, "on_each_pair's_order": {"agree": 2, "disagree": 0, "too_close_to_tell": 1}, "mean_difference": 0.177, "mean_absolute_difference_as_percent_of_the_mean_size": 9.2, "mean_absolute_difference_in_changes_between_members_as_percent_of_their_mean_size": 3.5}, "HSE06-D3 against r²SCAN+rVV10": {"on_each_member's_sign": {"agree": 3, "disagree": 0}, "on_each_pair's_order": {"agree": 2, "disagree": 0, "too_close_to_tell": 1}, "mean_difference": -0.01, "mean_absolute_difference_as_percent_of_the_mean_size": 2.3, "mean_absolute_difference_in_changes_between_members_as_percent_of_their_mean_size": 14.0}, "ωB97M-V against r²SCAN+rVV10": {"on_each_member's_sign": {"agree": 3, "disagree": 0}, "on_each_pair's_order": {"agree": 2, "disagree": 0, "too_close_to_tell": 1}, "mean_difference": 0.04, "mean_absolute_difference_as_percent_of_the_mean_size": 2.4, "mean_absolute_difference_in_changes_between_members_as_percent_of_their_mean_size": 11.6}}}]}